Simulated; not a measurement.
{"series": "O replaced by 2 X (5.8 per nm², or 7/9 for each (1×1) cell of the unreconstructed face), on bare hexagonal La₂O₃(0001)", "what_changes": "the halogen X", "about": "These values are gathered from the members' own records, and the series may have further members that aren't given here. A pair of members is compared in the methods that have both. The methods disagree on it if two put it in opposite orders, each by more than any stated margin, and it's otherwise too close to tell if one is within that margin. Signs are counted likewise. A percentage is null where the mean size is within the margin. Agreement between methods doesn't show that they're right.", "quantities": [{"quantity": "the mean energy of O(surface) + 2 HX(g) → 2 X(surface) + H₂O(g), in eV", "methods_and_checks": ["r²SCAN+rVV10, on the lowest structures that a search on learned potentials and DFT's relaxations found. A mean or a change counts from the starting surface. RPBE, rev-vdW-DF2 and HSE06 are single points on the r²SCAN+rVV10 structures and lattice, and of those only rev-vdW-DF2 has dispersion. The cell keeps the untreated lattice, so a modified layer can be strained. Energies have no zero-point, thermal or spin–orbit terms, and none is a barrier. These values haven't been checked against measurements."], "members": [{"member": "F", "note": "Back bonds broken in the cell, besides those of the atoms that were exchanged: 25. Added atoms that lie beneath a neighbour: 5. Atoms other than H, N, O, S and halogens that lie over 1.2 Å from the starting places that they best match: 9 La (up to 2.4 Å). With so many moved, another matching of the atoms could give far fewer broken and new bonds. New bonds among the surface's own atoms: 10 La–O. Its own record lists a doubt.", "r²SCAN+rVV10": -3.4, "RPBE": -2.89, "rev-vdW-DF2": -3.12, "HSE06": -3.3}, {"member": "Cl", "note": "Back bonds broken in the cell, besides those of the atoms that were exchanged: 18. Added atoms that lie beneath a neighbour: 9. Atoms other than H, N, O, S and halogens that lie over 1.2 Å from the starting places that they best match: 9 La (up to 4.7 Å; 6 lifted by over 1.5 Å, and at most 4.3). With so many moved, another matching of the atoms could give far fewer broken and new bonds. New bonds among the surface's own atoms: 9 La–O.", "r²SCAN+rVV10": -2.91, "RPBE": -2.41, "rev-vdW-DF2": -2.63, "HSE06": -2.9}, {"member": "Br", "note": "Back bonds broken in the cell, besides those of the atoms that were exchanged: 15. Added atoms that lie beneath a neighbour: 9. Atoms other than H, N, O, S and halogens that lie over 1.2 Å from the starting places that they best match: 9 La (up to 5.0 Å; 6 lifted by over 1.5 Å, and at most 4.5). With so many moved, another matching of the atoms could give far fewer broken and new bonds. New bonds among the surface's own atoms: 6 La–O.", "r²SCAN+rVV10": -3.03, "RPBE": -2.38, "rev-vdW-DF2": -2.69, "HSE06": -2.97}], "agreement": {"margin": 0.03, "all methods": {"on_each_member's_sign": {"agree": 3, "disagree": 0}, "on_each_pair's_order": {"agree": 2, "disagree": 0, "too_close_to_tell": 1}}, "RPBE against r²SCAN+rVV10": {"on_each_member's_sign": {"agree": 3, "disagree": 0}, "on_each_pair's_order": {"agree": 2, "disagree": 0, "too_close_to_tell": 1}, "mean_difference": 0.553, "mean_absolute_difference_as_percent_of_the_mean_size": 17.8, "mean_absolute_difference_in_changes_between_members_as_percent_of_their_mean_size": 30.6}, "rev-vdW-DF2 against r²SCAN+rVV10": {"on_each_member's_sign": {"agree": 3, "disagree": 0}, "on_each_pair's_order": {"agree": 3, "disagree": 0}, "mean_difference": 0.3, "mean_absolute_difference_as_percent_of_the_mean_size": 9.6, "mean_absolute_difference_in_changes_between_members_as_percent_of_their_mean_size": 12.2}, "HSE06 against r²SCAN+rVV10": {"on_each_member's_sign": {"agree": 3, "disagree": 0}, "on_each_pair's_order": {"agree": 3, "disagree": 0}, "mean_difference": 0.0567, "mean_absolute_difference_as_percent_of_the_mean_size": 1.8, "mean_absolute_difference_in_changes_between_members_as_percent_of_their_mean_size": 18.4}}}, {"quantity": "the rise of the vacuum level over the slab's inside, in eV", "methods_and_checks": ["r²SCAN+rVV10, on the lowest structures that a search on learned potentials and DFT's relaxations found. A mean or a change counts from the starting surface. RPBE, rev-vdW-DF2 and HSE06 are single points on the r²SCAN+rVV10 structures and lattice, and of those only rev-vdW-DF2 has dispersion. The cell keeps the untreated lattice, so a modified layer can be strained. Energies have no zero-point, thermal or spin–orbit terms, and none is a barrier. These values haven't been checked against measurements. A rebuilt layer's shift of levels depends on the structure that its search ended in, which all the methods share. In 76 such layers a second search moved it by a mean 22% (0.24 eV) in r²SCAN+rVV10, and by up to 2 eV, with a change of sign. It moved 78 plain overlayers' shifts by a mean 4%, and seven of those by 0.05 to 0.5 eV."], "members": [{"member": "F", "note": "Its own record lists a doubt.", "r²SCAN+rVV10": -0.32, "RPBE": -0.21, "rev-vdW-DF2": -0.3, "HSE06": -0.34}, {"member": "Cl", "r²SCAN+rVV10": 1.19, "RPBE": 1.26, "rev-vdW-DF2": 1.12, "HSE06": 1.21}, {"member": "Br", "r²SCAN+rVV10": 1.57, "RPBE": 1.59, "rev-vdW-DF2": 1.45, "HSE06": 1.59}], "agreement": {"margin": 0.03, "all methods": {"on_each_member's_sign": {"agree": 3, "disagree": 0}, "on_each_pair's_order": {"agree": 3, "disagree": 0}}, "RPBE against r²SCAN+rVV10": {"on_each_member's_sign": {"agree": 3, "disagree": 0}, "on_each_pair's_order": {"agree": 3, "disagree": 0}, "mean_difference": 0.0667, "mean_absolute_difference_as_percent_of_the_mean_size": 6.5, "mean_absolute_difference_in_changes_between_members_as_percent_of_their_mean_size": 4.8}, "rev-vdW-DF2 against r²SCAN+rVV10": {"on_each_member's_sign": {"agree": 3, "disagree": 0}, "on_each_pair's_order": {"agree": 3, "disagree": 0}, "mean_difference": -0.0567, "mean_absolute_difference_as_percent_of_the_mean_size": 6.8, "mean_absolute_difference_in_changes_between_members_as_percent_of_their_mean_size": 7.4}, "HSE06 against r²SCAN+rVV10": {"on_each_member's_sign": {"agree": 3, "disagree": 0}, "on_each_pair's_order": {"agree": 3, "disagree": 0}, "mean_difference": 0.00667, "mean_absolute_difference_as_percent_of_the_mean_size": 1.9, "mean_absolute_difference_in_changes_between_members_as_percent_of_their_mean_size": 2.1}}}, {"quantity": "the energy to take off LaX₃(g), in eV", "methods_and_checks": ["r²SCAN+rVV10. Each value is one local removal from the lowest structure that a search found, with ligands from within 5 Å. What stays behind was only relaxed, so a value is an upper bound, and can jump by several eV between members with the atom that was within reach and how well its hole heals. All the methods share those structures, so their agreement doesn't make such a jump a trend in etching. None has been checked against a measurement. RPBE, rev-vdW-DF2 and HSE06 are single points on the r²SCAN+rVV10 structures and lattice, and of those only rev-vdW-DF2 has dispersion. The cell keeps the untreated lattice, so a modified layer can be strained. Energies have no zero-point, thermal or spin–orbit terms, and none is a barrier."], "members": [{"member": "F", "note": "Bonds cut: 3 La–O and 8 La–F. It had 3 of its 3 ligands already. Its own record lists a doubt.", "r²SCAN+rVV10": 7.6, "RPBE": 4.85, "rev-vdW-DF2": 6.81, "HSE06": 6.35}, {"member": "Cl", "note": "Bonds cut: 2 La–O and 7 La–Cl. It had 3 of its 3 ligands already.", "r²SCAN+rVV10": 6.36, "RPBE": 3.75, "rev-vdW-DF2": 5.83, "HSE06": 5.16}, {"member": "Br", "note": "Bonds cut: 2 La–O and 8 La–Br. It had 3 of its 3 ligands, but by the net change it left 1 of those behind, and took 1 from other atoms.", "r²SCAN+rVV10": 5.91, "RPBE": 3.16, "rev-vdW-DF2": 5.41, "HSE06": 4.57}], "agreement": {"margin": 0.03, "all methods": {"on_each_member's_sign": {"agree": 3, "disagree": 0}, "on_each_pair's_order": {"agree": 3, "disagree": 0}}, "RPBE against r²SCAN+rVV10": {"on_each_member's_sign": {"agree": 3, "disagree": 0}, "on_each_pair's_order": {"agree": 3, "disagree": 0}, "mean_difference": -2.7, "mean_absolute_difference_as_percent_of_the_mean_size": 40.8, "mean_absolute_difference_in_changes_between_members_as_percent_of_their_mean_size": 8.3}, "rev-vdW-DF2 against r²SCAN+rVV10": {"on_each_member's_sign": {"agree": 3, "disagree": 0}, "on_each_pair's_order": {"agree": 3, "disagree": 0}, "mean_difference": -0.607, "mean_absolute_difference_as_percent_of_the_mean_size": 9.2, "mean_absolute_difference_in_changes_between_members_as_percent_of_their_mean_size": 17.2}, "HSE06 against r²SCAN+rVV10": {"on_each_member's_sign": {"agree": 3, "disagree": 0}, "on_each_pair's_order": {"agree": 3, "disagree": 0}, "mean_difference": -1.26, "mean_absolute_difference_as_percent_of_the_mean_size": 19.1, "mean_absolute_difference_in_changes_between_members_as_percent_of_their_mean_size": 8.3}}}]}